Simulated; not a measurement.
{"formula": "GaAl2B28", "space_group": "P1", "property": "plasma frequency and Fermi velocity", "method": {"name": "r²SCAN", "program": "The DFT code and BoltzTraP2 26.3.1", "known_error": "In our tests on 28 metals, its plasma frequencies missed the measured ones by 13% in the median and were mostly too high, most of all in the magnets Fe and FeSn, at 1.7 and 2.6 times the measured."}, "notes": ["BoltzTraP2 interpolated the bands from 677 irreducible k-points. The sums over the Fermi surface are at 300 K, without spin–orbit coupling. The plasma frequency is Drude's, unscreened. All electrons are taken to have one mean free path λ, which isn't calculated. Correlations that make electrons heavier are left out."], "caution": "Some of these results are doubtful; see the notes after them.", "structure": {"cell": {"a": 7.162, "b": 7.196, "c": 10.964, "alpha": 102.6, "beta": 101.35, "gamma": 111.44}, "sites": [["Ga", "1a", 0.0059, -0.001, 0.0062], ["Ga", "1a", 0.2297, 0.5382, 0.2877], ["Al", "1a", 0.5668, 0.1898, 0.6179], ["Al", "1a", 0.5873, 0.4721, 0.8845], ["Al", "1a", 0.6151, 0.759, 0.1435], ["Al", "1a", 0.9464, 0.5277, 0.5786], ["B", "1a", 0.1972, 0.2559, 0.4279], ["B", "1a", 0.1974, 0.1013, 0.2709], ["B", "1a", 0.1995, 0.5999, 0.7728], ["B", "1a", 0.2004, 0.7574, 0.9294], ["B", "1a", 0.22, 0.1136, 0.5456], ["B", "1a", 0.2205, 0.3599, 0.7962], ["B", "1a", 0.2206, 0.6092, 0.0444], ["B", "1a", 0.2266, 0.8715, 0.2967], ["B", "1a", 0.2347, 0.3689, 0.9634], ["B", "1a", 0.2417, 0.8774, 0.4646], ["B", "1a", 0.3542, 0.6099, 0.9248], ["B", "1a", 0.3596, 0.1178, 0.4218], ["B", "1a", 0.3669, 0.2776, 0.7059], ["B", "1a", 0.3671, 0.6772, 0.6749], ["B", "1a", 0.3696, 0.5223, 0.5206], ["B", "1a", 0.3723, 0.0192, 0.0216], ["B", "1a", 0.3733, 0.1798, 0.18], ["B", "1a", 0.3644, 0.7788, 0.2046], ["B", "1a", 0.4035, 0.2853, 0.0477], ["B", "1a", 0.4084, 0.7918, 0.5477], ["B", "1a", 0.5108, 0.5173, 0.6746], ["B", "1a", 0.5101, 0.0197, 0.177], ["B", "1a", 0.5598, 0.1886, 0.9656], ["B", "1a", 0.5617, 0.4383, 0.2156], ["B", "1a", 0.5636, 0.9407, 0.7173], ["B", "1a", 0.569, 0.6971, 0.4687], ["B", "1a", 0.566, 0.1759, 0.8052], ["B", "1a", 0.568, 0.6727, 0.3079], ["B", "1a", 0.6288, 0.787, 0.957], ["B", "1a", 0.6283, 0.5261, 0.5471], ["B", "1a", 0.6353, 0.2893, 0.4571], ["B", "1a", 0.6298, 0.7715, 0.7957], ["B", "1a", 0.6319, 0.0237, 0.048], ["B", "1a", 0.6365, 0.2725, 0.2978], ["B", "1a", 0.6855, 0.4436, 0.0899], ["B", "1a", 0.6905, 0.9509, 0.5876], ["B", "1a", 0.7905, 0.1737, 0.2165], ["B", "1a", 0.7931, 0.6827, 0.7161], ["B", "1a", 0.8269, 0.191, 0.5539], ["B", "1a", 0.826, 0.2826, 0.0838], ["B", "1a", 0.8282, 0.4405, 0.2413], ["B", "1a", 0.83, 0.6875, 0.0571], ["B", "1a", 0.8254, 0.9469, 0.7433], ["B", "1a", 0.8276, 0.7904, 0.5869], ["B", "1a", 0.8382, 0.3527, 0.8375], ["B", "1a", 0.8378, 0.8535, 0.3431], ["B", "1a", 0.9562, 0.0911, 0.3001], ["B", "1a", 0.9617, 0.5967, 0.8002], ["B", "1a", 0.97, 0.1024, 0.4666], ["B", "1a", 0.9734, 0.3514, 0.7195], ["B", "1a", 0.973, 0.5989, 0.9657], ["B", "1a", 0.9747, 0.8529, 0.2204], ["B", "1a", 0.9951, 0.2075, 0.8336], ["B", "1a", 0.9948, 0.3646, 0.9897], ["B", "1a", 0.9987, 0.7106, 0.335], ["B", "1a", 1.0012, 0.8635, 0.4925]], "relaxed_in": "r²SCAN", "starting_structure": "a guess, made by putting other elements into another crystal's structure, and relaxing or resizing it with learned potentials"}, "values": {"plasma_frequency_eV": 0.45, "rms_fermi_velocity_1e5_m_per_s": 1.59, "resistivity_times_mean_free_path_1e-16_ohm_m2": 430, "lowest_plasma_frequency_eV": 0.24, "highest_plasma_frequency_eV": 0.59, "resistivity_times_mean_free_path_along_best_axis_1e-16_ohm_m2": 270, "resistivity_times_mean_free_path_along_worst_axis_1e-16_ohm_m2": null}, "ground_state": {"method": "r²SCAN", "program": "dft", "energy_above_hull_meV_per_atom": 7, "magnetic_order": "none"}, "notes_on_the_results": {"notes": ["The plasma frequency is 0.59 eV at 10° from [110], 0.45 at 24° from [1−10] and 0.24 at 11° from [011], with a root mean square of 0.45. On their own k-mesh, these sums have 0.024 states per eV and atom at the Fermi level.", "The resistivity times λ is 270 × 10⁻¹⁶ Ω m² at 14° from [110], 414 at 26° from [1−10] and 1200 at 12° from [011], with a harmonic mean of 430. A product of over 999 isn't given as a value, since it is only rough, and the k-mesh's noise can make it far too low.", "In this method it has few carriers, whose number rests on a slight overlap of the bands, so these figures are only rough.", "The remaining notes are on the crystal's structure and ground state.", "The ground state's bands, in r²SCAN, touch or overlap only slightly, and that functional can close a real gap."]}, "run_times": {"this_property": ["r²SCAN single point with band energies, 5 runs (62 atoms, 120 k-points): from 98 s (bands at 99 k-points) to 4.7 min (bands at 677 k-points) on 16 vCPUs (AMD EPYC), summing to 15 min.", "BoltzTraP2, band interpolation and Boltzmann transport, 3 runs (62 atoms, 2 bands): from 3 s (99 irreducible k-points) to 4 s (677 irreducible k-points) on 4 vCPUs (AMD EPYC), summing to 10 s.", "Together these used 4.1 vCPU-hours."]}}